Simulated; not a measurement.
{"material": "Fm-3m Li₂Se(110) on I-42m Cu₂ZnGeS₄(110)", "family": "junctions of semiconductors and insulators", "design": {"substrate": "Cu2ZnGeS4", "film": "Li2Se", "fit": 1}, "method": "One abrupt interface between two stoichiometric slabs in vacuum, at 0 K, with the film strained to the substrate. Indices are on the axes of each space group's standard setting. Each crystal was relaxed beforehand in r²SCAN+rVV10 in VASP. The learned potential PET-MAD ranked its faces and endings, and with D3 chose the arrangement, and but for magnetic metals and some other magnets set the film's thinning and inner displacements and each slab's far face, which DFT holds as they are. r²SCAN+rVV10 in our DFT code (PAW, 480 eV, dipole correction) relaxed up to 6 Å on each side of the interface, and the same atoms of each slab alone, for up to three pairs of endings. The values are those of the pair with the highest work of separation less the cost of its two cuts, which is the potential's less what the bare slabs gain in DFT. Band edges are those of the unstrained bulk crystals in HSE06, plus any spin–orbit shift from r²SCAN in VASP, lined up by the atoms' potentials in each slab's middle, and followed to the interface along any field there.", "check_against_measurements": {"summary": "The valence offsets were compared with published measurements on 103 pairs, whatever face was measured, and the conduction offsets on 40, many of them derived from measured gaps. They were 0.91 and 0.93 eV off (root mean square). Half of the valence offsets were within 0.38 eV, but 19 missed by over 1 eV, and the worst by 3.9 eV. Sorted afterwards, those with a face that is said to be made neutral by a partly filled plane, or with a warning of a field, did no better than predicting no change, and those with a gap of over 6 eV were about 1.2 eV off. The work and the dipole are unchecked. About a fifth of the library was added after this comparison: most of its magnets, ordered alloys and semimetals, every crystal of over 24 atoms, and those with Pr, Nd or a noble gas.", "properties": {"valence offset": {"bar": "missed, with a mean error in a change of 0.92 eV, against a bar of 0.35 and 1.76 for predicting no change", "least_change_taken_as_resolved": "0.95 eV"}, "conduction offset": {"bar": "missed, with a mean error in a change of 0.70 eV, against a bar of 0.35 and 1.42 for predicting no change", "least_change_taken_as_resolved": "0.95 eV"}}}, "known_limit": "Our DFT code often warns that a k-mesh, which is shifted off Γ, lacks the crystal's symmetry. For 107 bulk crystals with that warning, the HSE06 gaps were within 0.1 eV of VASP's. Its effect on the slabs is untested.", "warnings": ["Nothing tests how far the two crystals would react in time, or whether this interface could be grown. Other faces, endings or oxygen contents can give very different values."], "caution": "Some of these results are doubtful; see the notes after them.", "substrate": {"formula": "Cu2ZnGeS4", "space_group": "I-42m", "lattice_lengths_A": [5.262, 5.262, 10.58], "face": "(110)", "cells_in_the_ending": 1, "outer_planes_before_relaxing": "CuS, ZnGeS₂ at 1.9 Å (the cut goes through a plane of Cu₂S₂, and leaves it partly filled, with CuS)", "on_the_relaxed_bare_face": "each element's outermost atom lies at a depth of 0.0 Å for S, 0.7 Å for Cu, 1.9 Å for Ge and 2.5 Å for Zn", "hse06_gap_eV": 1.66, "r2scan_rvv10_gap_without_spin_orbit_coupling_eV": 0.8, "spin_orbit_coupling_included": true, "bare_ionisation_energy_eV": 6.16, "bare_electron_affinity_eV": 4.5}, "film": {"formula": "Li2Se", "space_group": "Fm-3m", "lattice_lengths_A": [5.954, 5.954, 5.954], "face": "(110)", "cells_in_the_ending": 1, "outer_planes_before_relaxing": "Li₂Se, Li₂Se at 2.1 Å", "on_the_relaxed_bare_face": "each element's outermost atom lies at a depth of 0.0 Å for Se and 0.1 Å for Li", "note": "The lattice lengths are the unstrained crystal's, and the bare levels the strained film's.", "hse06_gap_eV": 3.68, "r2scan_rvv10_gap_without_spin_orbit_coupling_eV": 3.4, "spin_orbit_coupling_included": true, "bare_ionisation_energy_eV": 5.79, "bare_electron_affinity_eV": 2.11}, "fit": "3 cells of Li₂Se(110) on 2 of Cu₂ZnGeS₄(110), with [1-1-2] along [1-10], in 78.7 Å² and 177 atoms; the film is strained by +2.6% and +2.1% in the plane and −0.9% along its normal", "values": {"valence_offset_eV": -0.34, "conduction_offset_eV": 1.67, "work_of_separation_J_per_m2": 0.73, "shortest_distance_across_A": 2.31, "interface_dipole_eV": -0.71, "alignment": "straddling (type I), with the lower conduction edge in Cu₂ZnGeS₄ and the higher valence edge in Cu₂ZnGeS₄"}, "standard_errors": {}, "definitions": {"valence_offset_eV": "The film's valence edge less the substrate's.", "conduction_offset_eV": "The film's conduction edge less the substrate's.", "work_of_separation_J_per_m2": "The energy to part the interface into two relaxed slabs, with the film still strained.", "shortest_distance_across_A": "The shortest distance between an atom of the substrate and one of the film.", "interface_dipole_eV": "How far joining raises the film's levels against the substrate's, from where a common vacuum level puts them."}, "search": ["the learned potential PET-MAD, with D3's dispersion, relaxed 32 placings, and has a work of separation of 0.82 J/m² for this one", "Cu₂ZnGeS₄ ends, before relaxing and in one cell of its face, in CuS, ZnGeS₂ at 1.9 Å (the cut goes through a plane of Cu₂S₂, and leaves it partly filled, with CuS)", "Li₂Se ends, before relaxing and in one cell of its face, in Li₂Se, Li₂Se at 2.1 Å"], "other_endings": [], "bonding": "shortest distance across 2.31 Å (Se–Cu, the film's atom first); contacts within 1.17 times their covalent radii and 0.7 Å of both atoms' shortest: Se–Cu 2.5 per nm² at 2.31–2.33 Å, Li–S 5.1 per nm² at 2.45–2.65 Å, Li–Cu 2.5 per nm² at 2.56–2.73 Å", "structure": {"cell_A": [[4.282, 6.087, 0.0], [-8.654, 6.087, 0.0], [0.0, 0.0, 56.0]], "symbols": "Cu S Zn Ge S S S Cu Cu S Zn Ge S S S Cu Cu S Zn Ge S S S Cu Cu S Zn Ge S S S Cu Cu S Zn Ge S S S Cu Cu S Zn Ge S S S Cu Cu S Zn Ge S S S Cu Cu S Zn Ge S S S Cu Cu S Zn Ge S S S Cu Cu S Zn Ge S S S Cu Cu S Zn Ge S S S Cu Cu S Zn Ge S S S Cu Li Li Se Li Li Se Li Li Se Li Li Se Li Li Se Li Li Se Li Li Se Li Li Se Li Li Se Li Li Se Li Li Se Li Li Se Li Li Se Li Li Se Li Li Se Li Li Se Li Li Se Li Li Se Li Li Se Li Li Se Li Li Se Li Li Se Li Li Se Li Li Se Li Li Se Li Li Se Li Li Se", "substrate_atoms": 96, "positions_from_the_learned_potential_A": [[-0.78, 3.65, 8.35], [-1.23, 5.56, 7.62], [1.93, 3.35, 10.11], [-2.18, 6.0, 9.51], [2.1, 5.49, 9.45], [-0.02, 2.22, 9.71], [-1.11, 5.36, 11.43], [1.1, 5.99, 11.42], [-1.1, 3.1, 11.53], [-5.4, 8.33, 11.6], [-2.19, 6.09, 13.37], [-6.51, 9.13, 13.37], [0.0, 2.34, 13.37], [2.08, 5.29, 13.37], [-5.41, 8.36, 15.18], [-1.09, 3.04, 15.23], [1.05, 6.09, 15.23], [-1.09, 5.31, 15.29], [-6.51, 9.13, 17.09], [-2.19, 6.09, 17.09], [2.14, 5.39, 17.09], [-0.06, 2.25, 17.09], [-1.09, 5.31, 18.9], [1.05, 6.09, 18.95], [-1.09, 3.04, 18.95], [-5.41, 8.36, 19.01], [-2.19, 6.09, 20.81], [-6.51, 9.13, 20.81], [0.0, 2.34, 20.81], [2.08, 5.29, 20.81], [-5.41, 8.36, 22.62], [-1.09, 3.04, 22.68], [1.05, 6.09, 22.68], [-1.09, 5.31, 22.73], [2.11, 3.04, 24.51], [-2.19, 6.07, 24.53], [2.14, 5.38, 24.52], [-0.1, 2.26, 24.59], [-1.12, 5.29, 26.37], [0.99, 6.11, 26.34], [-1.01, 2.95, 26.6], [-5.42, 8.37, 26.39], [-0.17, 0.31, 27.81], [-6.39, 9.11, 28.27], [0.08, 2.43, 28.54], [2.12, 5.31, 28.16], [-5.17, 8.44, 29.92], [-5.64, 6.23, 29.88], [-2.96, 9.74, 8.35], [-7.7, 5.56, 7.62], [-4.54, 3.35, 10.11], [-4.36, 12.09, 9.51], [-4.36, 5.49, 9.45], [-2.21, 8.31, 9.71], [-7.57, 5.36, 11.43], [-5.37, 5.99, 11.42], [-3.29, 9.19, 11.53], [1.07, 8.33, 11.6], [-8.65, 6.09, 13.37], [-4.33, 3.04, 13.37], [-2.18, 8.43, 13.37], [-4.39, 5.29, 13.37], [-3.23, 2.27, 15.18], [-3.28, 9.13, 15.23], [-5.42, 6.09, 15.23], [-7.55, 5.31, 15.29], [-0.05, 9.13, 17.09], [-8.65, 6.09, 17.09], [-4.32, 5.39, 17.09], [-2.25, 8.34, 17.09], [-7.55, 5.31, 18.9], [-5.42, 6.09, 18.95], [-3.28, 9.13, 18.95], [-3.23, 2.27, 19.01], [-8.65, 6.09, 20.81], [-0.05, 9.13, 20.81], [-2.18, 8.43, 20.81], [-4.39, 5.29, 20.81], [-3.23, 2.27, 22.62], [-3.28, 9.13, 22.68], [-5.42, 6.09, 22.68], [-7.55, 5.31, 22.73], [-0.04, 9.12, 24.54], [4.27, 6.09, 24.51], [-4.32, 5.38, 24.53], [-2.25, 8.33, 24.57], [-3.26, 11.38, 26.29], [-5.41, 6.1, 26.39], [-3.24, 9.05, 26.5], [-3.21, 2.29, 26.44], [-2.47, 6.36, 27.91], [-0.06, 9.08, 28.26], [-2.22, 8.53, 28.46], [-4.45, 5.28, 28.28], [-3.29, 2.4, 30.08], [1.57, 6.38, 29.97], [-0.24, 6.87, 48.28], [-4.54, 4.2, 48.28], [-2.39, 5.54, 48.38], [-2.41, 10.11, 46.34], [-2.4, 7.05, 46.34], [-0.25, 8.58, 46.38], [-0.24, 7.05, 44.26], [-4.54, 4.03, 44.26], [-2.39, 5.54, 44.24], [-2.41, 10.1, 42.19], [-2.4, 7.07, 42.19], [-0.25, 8.58, 42.19], [-0.24, 7.06, 40.1], [-4.54, 4.02, 40.1], [-2.39, 5.54, 40.1], [-2.41, 10.1, 38.01], [-2.4, 7.07, 38.01], [-0.25, 8.58, 38.01], [-0.24, 7.06, 35.94], [-4.53, 4.05, 35.93], [-2.38, 5.54, 35.96], [-2.38, 10.06, 33.81], [-2.34, 7.09, 33.88], [-0.23, 8.64, 33.87], [-0.3, 7.12, 31.77], [-4.35, 4.06, 31.61], [-2.34, 5.65, 31.81], [-0.21, 0.78, 48.28], [-0.23, 4.2, 48.28], [1.92, 5.54, 48.38], [-2.38, 4.02, 46.34], [1.92, 7.05, 46.34], [-0.22, 2.5, 46.38], [-0.21, 0.96, 44.26], [-0.23, 4.03, 44.26], [1.92, 5.54, 44.24], [-2.38, 4.01, 42.19], [1.92, 7.07, 42.19], [-0.22, 2.5, 42.19], [-0.21, 0.97, 40.1], [-0.23, 4.02, 40.1], [1.92, 5.54, 40.1], [-2.38, 4.01, 38.01], [1.92, 7.07, 38.01], [-0.22, 2.5, 38.01], [-0.21, 0.96, 35.92], [-0.24, 4.04, 35.92], [1.92, 5.54, 35.98], [-2.4, 4.09, 33.81], [1.88, 7.14, 33.93], [-0.23, 2.49, 33.8], [-0.23, 0.78, 31.88], [-0.29, 4.2, 31.83], [1.92, 5.48, 32.07], [-4.55, 6.87, 48.28], [-4.57, 10.29, 48.28], [-6.7, 5.54, 48.38], [1.93, 4.02, 46.34], [-6.71, 7.05, 46.34], [-4.56, 8.58, 46.38], [-4.55, 7.05, 44.26], [-4.57, 10.12, 44.26], [-6.7, 5.54, 44.24], [1.93, 4.01, 42.19], [-6.71, 7.07, 42.19], [-4.56, 8.58, 42.19], [-4.55, 7.06, 40.1], [-4.57, 10.11, 40.1], [-6.7, 5.54, 40.1], [1.93, 4.01, 38.01], [-6.71, 7.07, 38.01], [-4.56, 8.58, 38.01], [-4.55, 7.04, 35.93], [-4.55, 10.13, 35.94], [-6.7, 5.54, 35.93], [1.93, 3.92, 33.97], [-6.71, 7.05, 33.81], [-4.55, 8.57, 33.89], [-4.47, 6.95, 31.99], [-4.69, 10.04, 31.67], [-6.76, 5.43, 31.76]], "relaxed_positions_A": [[-0.78, 3.65, 8.35], [-1.23, 5.56, 7.62], [1.93, 3.35, 10.11], [-2.18, 6.0, 9.51], [2.1, 5.49, 9.45], [-0.02, 2.22, 9.71], [-1.11, 5.36, 11.43], [1.1, 5.99, 11.42], [-1.1, 3.1, 11.53], [-5.4, 8.33, 11.6], [-2.19, 6.09, 13.37], [-6.51, 9.13, 13.37], [0.0, 2.34, 13.37], [2.08, 5.29, 13.37], [-5.41, 8.36, 15.18], [-1.09, 3.04, 15.23], [1.05, 6.09, 15.23], [-1.09, 5.31, 15.29], [-6.51, 9.13, 17.09], [-2.19, 6.09, 17.09], [2.14, 5.39, 17.09], [-0.06, 2.25, 17.09], [-1.09, 5.31, 18.9], [1.05, 6.09, 18.95], [-1.09, 3.04, 18.95], [-5.41, 8.36, 19.01], [-2.19, 6.09, 20.81], [-6.51, 9.13, 20.81], [0.0, 2.34, 20.81], [2.08, 5.29, 20.81], [-5.41, 8.36, 22.62], [-1.09, 3.04, 22.68], [1.05, 6.09, 22.68], [-1.09, 5.31, 22.73], [2.11, 3.04, 24.52], [-2.19, 6.08, 24.54], [2.13, 5.38, 24.52], [-0.1, 2.26, 24.59], [-1.13, 5.3, 26.38], [0.98, 6.1, 26.35], [-1.02, 2.96, 26.58], [-5.42, 8.37, 26.38], [-0.18, 0.3, 27.84], [-6.4, 9.11, 28.28], [0.07, 2.44, 28.52], [2.11, 5.31, 28.16], [-5.19, 8.42, 29.93], [-5.66, 6.2, 29.87], [-2.96, 9.74, 8.35], [-7.7, 5.56, 7.62], [-4.54, 3.35, 10.11], [-4.36, 12.09, 9.51], [-4.36, 5.49, 9.45], [-2.21, 8.31, 9.71], [-7.57, 5.36, 11.43], [-5.37, 5.99, 11.42], [-3.29, 9.19, 11.53], [1.07, 8.33, 11.6], [-8.65, 6.09, 13.37], [-4.33, 3.04, 13.37], [-2.18, 8.43, 13.37], [-4.39, 5.29, 13.37], [-3.23, 2.27, 15.18], [-3.28, 9.13, 15.23], [-5.42, 6.09, 15.23], [-7.55, 5.31, 15.29], [-0.05, 9.13, 17.09], [-8.65, 6.09, 17.09], [-4.32, 5.39, 17.09], [-2.25, 8.34, 17.09], [-7.55, 5.31, 18.9], [-5.42, 6.09, 18.95], [-3.28, 9.13, 18.95], [-3.23, 2.27, 19.01], [-8.65, 6.09, 20.81], [-0.05, 9.13, 20.81], [-2.18, 8.43, 20.81], [-4.39, 5.29, 20.81], [-3.23, 2.27, 22.62], [-3.28, 9.13, 22.68], [-5.42, 6.09, 22.68], [-7.55, 5.31, 22.73], [-0.04, 9.12, 24.54], [4.27, 6.09, 24.51], [-4.33, 5.38, 24.53], [-2.25, 8.33, 24.56], [-3.26, 11.39, 26.3], [-5.41, 6.1, 26.39], [-3.25, 9.07, 26.48], [-3.21, 2.28, 26.43], [-2.46, 6.34, 27.98], [-0.06, 9.07, 28.26], [-2.23, 8.53, 28.43], [-4.46, 5.27, 28.27], [-3.3, 2.4, 30.08], [1.6, 6.39, 29.97], [-0.23, 6.87, 48.31], [-4.54, 4.21, 48.32], [-2.39, 5.54, 48.42], [-2.41, 10.12, 46.37], [-2.39, 7.05, 46.38], [-0.24, 8.59, 46.42], [-0.23, 7.06, 44.3], [-4.53, 4.04, 44.3], [-2.38, 5.55, 44.28], [-2.4, 10.11, 42.22], [-2.39, 7.07, 42.22], [-0.24, 8.59, 42.22], [-0.23, 7.07, 40.14], [-4.53, 4.03, 40.14], [-2.38, 5.55, 40.14], [-2.4, 10.11, 38.05], [-2.39, 7.07, 38.05], [-0.24, 8.59, 38.05], [-0.23, 7.07, 35.97], [-4.53, 4.05, 35.96], [-2.37, 5.55, 35.97], [-2.38, 10.05, 33.85], [-2.33, 7.09, 33.88], [-0.22, 8.64, 33.87], [-0.29, 7.12, 31.8], [-4.36, 4.05, 31.66], [-2.34, 5.66, 31.77], [-0.2, 0.79, 48.31], [-0.23, 4.21, 48.32], [1.93, 5.54, 48.42], [-2.38, 4.03, 46.37], [1.92, 7.05, 46.38], [-0.21, 2.5, 46.42], [-0.2, 0.97, 44.3], [-0.22, 4.04, 44.3], [1.93, 5.55, 44.28], [-2.37, 4.02, 42.22], [1.92, 7.07, 42.22], [-0.21, 2.5, 42.22], [-0.2, 0.98, 40.14], [-0.22, 4.03, 40.14], [1.93, 5.55, 40.14], [-2.37, 4.02, 38.05], [1.92, 7.07, 38.05], [-0.21, 2.5, 38.05], [-0.2, 0.97, 35.95], [-0.24, 4.04, 35.96], [1.93, 5.54, 35.99], [-2.39, 4.1, 33.83], [1.88, 7.14, 33.96], [-0.22, 2.5, 33.8], [-0.22, 0.8, 31.9], [-0.28, 4.2, 31.84], [1.93, 5.49, 32.07], [-4.54, 6.87, 48.31], [-4.57, 10.3, 48.32], [-6.7, 5.54, 48.42], [1.93, 4.03, 46.37], [-6.7, 7.05, 46.38], [-4.56, 8.59, 46.42], [-4.55, 7.06, 44.3], [-4.56, 10.13, 44.3], [-6.7, 5.55, 44.28], [1.94, 4.02, 42.22], [-6.7, 7.07, 42.22], [-4.55, 8.59, 42.22], [-4.55, 7.07, 40.14], [-4.56, 10.12, 40.14], [-6.69, 5.55, 40.14], [1.94, 4.02, 38.05], [-6.7, 7.07, 38.05], [-4.55, 8.59, 38.05], [-4.54, 7.05, 35.97], [-4.55, 10.13, 35.97], [-6.7, 5.55, 35.94], [1.94, 3.92, 33.99], [-6.7, 7.06, 33.85], [-4.55, 8.58, 33.89], [-4.46, 6.95, 32.01], [-4.69, 10.03, 31.7], [-6.76, 5.43, 31.77]], "largest_force_eV_per_A": 0.066}, "notes_on_the_results": {"warnings": ["Cu₂ZnGeS₄'s bare levels, and so the dipole, are those of its partly filled plane, and may be far from a real surface's. So may the line-up, where the crystals hardly bond."]}, "run_times": ["structure search with the learned potential PET-MAD and D3 (177 atoms): 349 s on 16 vCPUs (AMD EPYC).", "r²SCAN+rVV10 potentials and edges of a bulk crystal in our DFT code, 2 runs (3 to 8 atoms): 7 to 9 s each on 16 vCPUs (AMD EPYC).", "HSE06 band edges of a bulk crystal in our DFT code, 2 runs (3 to 8 atoms): 5 to 18 s each on 16 vCPUs (AMD EPYC).", "r²SCAN+rVV10 relaxation of a slab in our DFT code, 3 runs (81 to 177 atoms): 41 to 232 s each on 16 vCPUs (AMD EPYC, Intel Xeon).", "r²SCAN+rVV10 single point of a slab in our DFT code, 3 runs (81 to 177 atoms): 112 to 225 s each on 16 vCPUs (AMD EPYC, Intel Xeon)."]}